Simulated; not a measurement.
{"material": "amorphous Ge₂₁Se₆₄.₈S₁₄.₂", "family": "chalcogenide glasses", "design": {"Ge": 21, "As": 0, "Sb": 0, "Si": 0, "Ga": 0, "chalcogens": {"Se": 82, "S": 18}}, "nominal_atomic_percent": {"Ge": 21, "Se": 64.78, "S": 14.22}, "method": "One small cell of this glass, which a learned potential quenched from the melt. r²SCAN-D3 in the DFT code relaxed the atoms without spin, in a cell whose volume the potential had set, and HSE06 was run on the result. A gap lies between a cell's highest filled and lowest empty levels at Γ. The gap without tail states leaves about four orbitals per hundred atoms out of each band. The formation energy is from the elements' crystals, with no correction. The quench is many orders of magnitude faster than any real melt's, and the glass has no hydrogen or pores, so a deposited film may be denser or lighter. This composition may crystallise or unmix when it is really melted. In tests r²SCAN-D3 lowered the potential's resting cells by 20 to 75 meV/atom, so the potential's structures are approximate.", "check_against_measurements": "None of these values has been checked against measurements.", "atoms_in_the_cell": {"Ge": 17, "S": 11, "Se": 52}, "shows_crystalline_order": false, "formation_energy_ev_per_atom": -0.117, "r2scan_gap_ev": 1.521, "r2scan_gap_without_tail_states_ev": 1.933, "hse06_gap_ev": 2.177, "hse06_gap_without_tail_states_ev": 2.585, "relaxation": {"converged": true, "steps": 26, "energy_change_ev": -1.599, "largest_force_left_ev_per_angstrom": 0.045}, "structure_from_the_learned_potential": {"cubic_cell_side_angstrom": 13.682, "positions_angstrom": {"Ge": [[11.865, 9.528, 9.21], [4.538, 5.222, 9.754], [1.834, 2.872, 9.468], [2.958, 4.01, 6.621], [1.631, 7.238, 12.346], [0.523, 1.061, 12.538], [2.972, 8.069, 1.31], [6.165, 12.68, 2.551], [6.434, 8.136, 1.357], [6.087, 12.837, 8.667], [13.104, 8.366, 4.883], [9.145, 11.118, 7.768], [11.882, 1.287, 4.709], [7.672, 5.047, 2.043], [13.057, 1.582, 1.888], [6.187, 11.412, 5.791], [6.492, 1.977, 2.977]], "S": [[9.35, 10.329, 1.297], [5.192, 12.555, 12.863], [5.216, 11.106, 3.813], [12.44, 2.065, 13.487], [4.749, 0.719, 2.373], [4.696, 9.438, 0.919], [5.645, 13.423, 6.566], [3.218, 2.175, 7.844], [7.09, 3.095, 1.146], [11.377, 8.322, 13.223], [0.76, 4.466, 6.489]], "Se": [[3.09, 3.932, 11.149], [2.411, 2.01, 13.591], [5.057, 0.865, 9.98], [7.278, 7.357, 12.959], [8.415, 12.909, 9.142], [11.515, 11.271, 7.651], [10.856, 6.108, 3.44], [6.871, 11.814, 0.421], [6.276, 0.56, 11.938], [3.685, 3.565, 4.414], [10.797, 4.575, 7.608], [1.223, 9.089, 0.123], [0.003, 10.121, 10.604], [4.796, 7.393, 10.729], [0.533, 1.007, 10.16], [8.523, 8.972, 8.62], [6.597, 4.073, 10.127], [12.334, 6.395, 0.064], [11.778, 13.508, 2.838], [5.012, 10.782, 9.186], [12.465, 7.466, 8.216], [1.422, 13.569, 4.913], [13.451, 5.909, 11.712], [2.56, 8.04, 10.301], [1.412, 11.267, 5.34], [4.163, 5.852, 7.482], [8.156, 9.124, 2.713], [9.914, 9.115, 10.513], [3.098, 6.036, 0.1], [10.782, 7.848, 5.01], [5.759, 6.296, 2.668], [5.182, 9.689, 7.099], [0.561, 8.412, 6.983], [13.375, 10.515, 3.891], [8.971, 4.771, 4.023], [0.44, 12.453, 13.244], [0.426, 6.768, 3.433], [8.948, 6.019, 0.299], [10.728, 2.24, 7.852], [0.367, 4.594, 8.663], [13.441, 0.646, 6.405], [1.718, 1.15, 2.034], [6.022, 3.394, 4.833], [12.476, 11.8, 11.731], [12.613, 3.227, 3.532], [11.406, 9.437, 1.477], [9.785, 1.491, 5.828], [8.008, 0.217, 3.461], [8.531, 5.164, 7.303], [7.967, 5.858, 9.483], [2.617, 7.655, 3.619], [8.528, 11.155, 5.495]]}}, "structure_relaxed_by_dft": {"cubic_cell_side_angstrom": 13.682, "positions_angstrom": {"Ge": [[11.844, 9.451, 9.218], [4.594, 4.841, 9.616], [1.571, 2.803, 9.474], [2.651, 3.807, 6.514], [1.909, 7.022, 12.5], [0.362, 1.06, 12.533], [3.111, 7.926, 1.455], [6.223, 12.71, 2.704], [6.686, 8.376, 1.531], [5.892, 12.835, 8.922], [13.181, 8.696, 4.675], [8.912, 11.094, 8.039], [12.102, 1.196, 4.759], [7.827, 5.088, 2.204], [13.158, 1.683, 1.902], [6.102, 11.468, 5.951], [6.345, 1.984, 3.236]], "S": [[9.781, 10.482, 1.004], [5.105, 12.684, 13.092], [5.286, 11.068, 3.934], [12.658, 2.537, 13.598], [4.716, 0.666, 2.498], [4.753, 9.409, 1.063], [5.52, 13.426, 6.795], [2.743, 1.958, 7.768], [6.932, 3.192, 1.461], [11.351, 8.026, 12.944], [0.495, 4.385, 6.514]], "Se": [[3.04, 3.752, 11.088], [2.479, 1.516, 13.466], [4.753, 0.824, 10.187], [7.31, 7.47, 13.131], [8.193, 12.849, 9.475], [11.245, 11.28, 7.829], [10.689, 6.836, 3.018], [6.814, 11.906, 0.507], [5.961, 0.861, 12.162], [3.391, 3.472, 4.299], [10.815, 4.865, 7.373], [1.336, 8.865, 0.201], [13.537, 10.344, 10.589], [4.997, 7.033, 10.477], [0.142, 1.046, 10.185], [8.297, 8.927, 8.737], [6.626, 3.597, 9.758], [12.107, 6.016, 13.417], [11.589, 0.11, 2.716], [4.639, 10.846, 9.248], [12.989, 7.751, 8.029], [1.682, 13.497, 4.985], [0.017, 5.826, 11.723], [2.764, 7.701, 10.371], [1.864, 11.196, 4.364], [3.973, 5.529, 7.424], [8.365, 9.813, 2.57], [9.922, 8.739, 10.441], [3.374, 5.875, 0.284], [10.857, 8.227, 4.929], [6.262, 6.639, 3.093], [5.309, 9.668, 7.314], [0.648, 9.178, 6.716], [13.493, 10.668, 3.365], [9.74, 4.729, 3.598], [13.374, 12.589, 13.337], [0.487, 6.826, 3.544], [8.828, 5.852, 0.184], [10.868, 2.582, 7.906], [0.428, 4.745, 8.694], [13.47, 0.003, 6.309], [1.547, 0.487, 1.699], [5.67, 3.414, 5.007], [12.067, 11.996, 11.485], [13.212, 3.113, 3.799], [11.681, 9.403, 1.007], [10.081, 1.521, 5.977], [7.913, 0.29, 3.794], [8.56, 5.421, 7.227], [8.003, 5.481, 9.517], [2.659, 7.7, 3.783], [8.427, 11.197, 5.74]]}}, "run_times": ["a learned potential's quench at 0.5 K/ps in LAMMPS, 4 melts to a run, 4 runs (400 to 401 atoms): 4,035 to 5,575 s each on 4 vCPUs (AMD EPYC, Intel Xeon).", "a learned potential's quench of 6 small cells in LAMMPS (80 atoms): 322 s on 4 vCPUs (AMD EPYC).", "r²SCAN-D3 relaxation, 6 runs (80 to 82 atoms): 131 to 440 s each on 16 vCPUs (AMD EPYC, Intel Xeon).", "r²SCAN-D3 single point, 6 runs (80 to 82 atoms): 9 to 19 s each on 16 vCPUs (AMD EPYC, Intel Xeon).", "HSE06 single point, 6 runs (80 to 82 atoms): 40 to 72 s each on 16 vCPUs (AMD EPYC, Intel Xeon)."]}